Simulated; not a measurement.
{"series": "Local modes of N_i–N_i(0) across hosts", "what_changes": "the host", "about": "These values are gathered from the members' own records, and the series may have further members that aren't given here. A pair of members is compared in the methods that have both. The methods disagree on it if two put it in opposite orders, each by more than any stated margin, and it's otherwise too close to tell if one is within that margin. Signs are counted likewise. A percentage is null where the mean size is within the margin. Agreement between methods doesn't show that they're right.", "quantities": [{"quantity": "the harmonic wavenumber of the highest local vibrational mode of the defect's light atoms and their neighbours, in cm⁻¹", "methods_and_checks": ["Plane-wave PAW DFT in VASP, by finite displacements, in cells of 64 to 224 sites. Each method relaxes the defect itself, on one fixed lattice. A mode counts as local only outside the host's phonon bands, so a defect with none may still vibrate faster than one whose mode lies in a gap between them. Another method's value is for the mode that is highest in r²SCAN, though it may not be that method's own highest. It's r²SCAN's value times their ratio, which may be from a smaller cell or fewer k-points. A small v is a vacancy. For modes of heavier atoms, r²SCAN passed a check against 45 measured lines in semiconductors, with none in an oxide. It found no mode for one. Its harmonic values of the rest were 2.0% off on average and 9% at worst, and its changes between defects in one host were 8% off, with the right sign in 269 of the 270 that were over 3%. HSE06 was about 2% off, and PBEsol and RPBE 3 to 4% too low."], "members": [{"member": "4H-SiC", "note": "In r²SCAN it lies 40% above the host's phonon bands. The light atom with the largest share is N (59%), which is nearest to C at 1.43 Å and Si at 1.65 Å.", "r²SCAN": 1339.0, "HSE06": 1362.0, "PBEsol": 1312.0, "RPBE": 1305.0}, {"member": "monoclinic HfO₂", "note": "In r²SCAN it lies 157% above the host's phonon bands. The light atom with the largest share is N (50%), which is nearest to N at 1.13 Å and Hf at 2.35 Å.", "r²SCAN": 2112.0, "HSE06": 2303.0, "PBEsol": 1954.0, "RPBE": 2013.0}, {"member": "silicon", "note": "In r²SCAN it lies 108% above the host's phonon bands. The light atom with the largest share is N (45%), which is nearest to Si at 1.73 Å and Si at 1.73 Å.", "r²SCAN": 1079.0, "HSE06": 1089.0, "PBEsol": 1052.0, "RPBE": 1047.0}, {"member": "wurtzite AlN", "note": "In r²SCAN it lies 67% above the host's phonon bands. The light atom with the largest share is N (50%), which is nearest to N at 1.25 Å and Al at 1.87 Å.", "r²SCAN": 1501.0, "HSE06": 1605.0, "PBEsol": 1493.0, "RPBE": 1466.0}, {"member": "wurtzite GaN", "note": "In r²SCAN it lies 110% above the host's phonon bands. The light atom with the largest share is N (50%), which is nearest to N at 1.24 Å and N at 1.36 Å.", "r²SCAN": 1555.0, "HSE06": 1652.0, "PBEsol": 1533.0, "RPBE": 1517.0}], "agreement": {"margin": 10.0, "all methods": {"on_each_member's_sign": {"agree": 5, "disagree": 0}, "on_each_pair's_order": {"agree": 10, "disagree": 0}}, "HSE06 against r²SCAN": {"on_each_member's_sign": {"agree": 5, "disagree": 0}, "on_each_pair's_order": {"agree": 10, "disagree": 0}, "mean_difference": 85.0, "mean_absolute_difference_as_percent_of_the_mean_size": 5.6, "mean_absolute_difference_in_changes_between_members_as_percent_of_their_mean_size": 19.4}, "PBEsol against r²SCAN": {"on_each_member's_sign": {"agree": 5, "disagree": 0}, "on_each_pair's_order": {"agree": 10, "disagree": 0}, "mean_difference": -48.4, "mean_absolute_difference_as_percent_of_the_mean_size": 3.2, "mean_absolute_difference_in_changes_between_members_as_percent_of_their_mean_size": 13.4}, "RPBE against r²SCAN": {"on_each_member's_sign": {"agree": 5, "disagree": 0}, "on_each_pair's_order": {"agree": 10, "disagree": 0}, "mean_difference": -47.6, "mean_absolute_difference_as_percent_of_the_mean_size": 3.1, "mean_absolute_difference_in_changes_between_members_as_percent_of_their_mean_size": 6.0}}}]}